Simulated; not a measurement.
{"material": "Fm-3m Fe₃Si(100) on Pmc2₁ AlInN₂(100) [wurtzite (11-20)]", "family": "metals on semiconductors and insulators", "design": {"substrate": "AlInN2", "film": "Fe3Si", "fit": 1}, "method": "One abrupt interface between two stoichiometric slabs in vacuum, at 0 K, with the film strained to the substrate. Indices are on the axes of each space group's standard setting. Each crystal was relaxed beforehand in r²SCAN+rVV10 in VASP. The learned potential PET-MAD ranked its faces and endings, and with D3 chose the arrangement, and but for magnetic metals and some other magnets set the film's thinning and inner displacements and each slab's far face, which DFT holds as they are. r²SCAN+rVV10 in our DFT code (PAW, 480 eV, dipole correction) relaxed up to 6 Å on each side of the interface, and the same atoms of each slab alone, for up to three pairs of endings. The values are those of the pair with the highest work of separation less the cost of its two cuts, which is the potential's less what the bare slabs gain in DFT. Band edges are those of the unstrained bulk crystals in HSE06, plus any spin–orbit shift from r²SCAN in VASP, lined up by the atoms' potentials in each slab's middle, and followed to the interface along any field there.", "check_against_measurements": {"summary": "The barriers were compared with published measurements on 249 pairs, whatever face was measured and with a pair's two barriers related by its measured gap, and were 0.45 eV off for electrons and 0.53 for holes (root mean square), with the largest misses on wide gaps. Their differences between two substrates under one metal beat predicting none, though for electrons only narrowly without the gaps of over 5 eV, but those between two metals on one substrate didn't: they were 0.44 eV off against 0.38, though 70% of those measured at 0.2 eV or more had the right sign. The works were compared with those of 62 pairs, mostly from liquid drops on ceramics or glass and then raised by 28% (the median by which the solid metals' calculated surface energies exceed their liquids' measured surface tensions), and were 0.76 J/m² too high on average, most of all on nitrides, SiC and diamond, and their differences were worse than predicting none (1.04 against 0.54 J/m²). The dipole is unchecked. Where two metals' barriers were calculated to differ by 0.65 eV or more, the measured difference was typically a third of that, so a ranking of metals is the calculation's, and may not hold in real contacts. The 25 electron barriers that were calculated at 0.6 eV or less, with 1.5 eV or more for holes, were 0.5 eV too low on average. About a fifth of the library was added after this comparison: most of its magnets, ordered alloys and semimetals, every crystal of over 24 atoms, and those with Pr, Nd or a noble gas. Eleven electron barriers with those metals, seven of them Cr's, were then 0.77 eV off, or 0.43 without Cr on BN, which was 2.2 eV too low. Three more were stopped unfinished.", "properties": {"electron barrier": {"bar": "missed, with an error in a change of substrate of 0.63 eV, against a bar of 0.40 and 1.31 for predicting no change", "least_change_taken_as_resolved": "0.65 eV"}, "hole barrier": {"bar": "missed, with an error in a change of substrate of 0.80 eV, against a bar of 0.40 and 1.71 for predicting no change", "least_change_taken_as_resolved": "0.8 eV"}}, "failed": {"a barrier's change between two metals on one substrate": "an error of 0.44 eV, against a bar of 0.40 and 0.38 for predicting no change", "work of separation": "an error in a change of 1.04 J/m², against a bar of 0.45 and 0.54 for predicting no change"}}, "known_limit": "Against measurements of liquid metals on crystals with a gap, this method's works of separation did worse than predicting no change. They are those of ideal, clean faces, and can be many times the measured ones, above all on diamond, SiC and nitrides.", "warnings": ["r²SCAN often makes a magnetic metal's moments too large, as it may Fe₃Si's.", "Under this face, AlInN₂'s ordered cell has planes with unlike shares of In and Al, where a random alloy's are alike. So its bare levels and the values belong to this ordering and ending, and needn't be the alloy's.", "AlInN₂ is a small ordered cell, which stands for a crystal whose mixed atoms are usually disordered. Its gap and band edges may differ from a random one's by a few tenths of an eV.", "Nothing tests how far the two crystals would react in time, or whether this interface could be grown. Other faces, endings or oxygen contents can give very different values."], "substrate": {"formula": "AlInN2", "space_group": "Pmc2_1", "lattice_lengths_A": [3.288, 5.762, 5.368], "face": "(100)", "cells_in_the_ending": 1, "outer_planes_before_relaxing": "In₂N₂, Al₂N₂ at 1.6 Å", "on_the_relaxed_bare_face": "each element's outermost atom lies at a depth of 0.0 Å for N, 0.0 Å for In and 1.6 Å for Al", "hse06_gap_eV": 2.51, "r2scan_rvv10_gap_without_spin_orbit_coupling_eV": 1.75, "spin_orbit_coupling_included": true, "bare_ionisation_energy_eV": 5.71, "bare_electron_affinity_eV": 3.2}, "film": {"formula": "Fe3Si", "space_group": "Fm-3m", "lattice_lengths_A": [5.609, 5.609, 5.609], "face": "(100)", "cells_in_the_ending": 1, "outer_planes_before_relaxing": "Fe₂, FeSi at 1.4 Å, Fe₂ at 2.8 Å", "on_the_relaxed_bare_face": "each element's outermost atom lies at a depth of 0.0 Å for Fe and 1.6 Å for Si", "note": "The lattice lengths are the unstrained crystal's, and the bare levels the strained film's.", "bare_work_function_eV": 4.31}, "fit": "2 cells of Fe₃Si(100) on 1 of AlInN₂(100), with [010] along [001], in 30.9 Å² and 88 atoms; the film is strained by +2.7% and −4.3% in the plane and +0.9% along its normal", "values": {"electron_barrier_eV": 0.75, "hole_barrier_eV": 1.76, "work_of_separation_J_per_m2": 2.77, "shortest_distance_across_A": 1.95, "interface_dipole_eV": 0.36}, "standard_errors": {}, "definitions": {"electron_barrier_eV": "The substrate's conduction edge less the Fermi level.", "hole_barrier_eV": "The Fermi level less the substrate's valence edge.", "work_of_separation_J_per_m2": "The energy to part the interface into two relaxed slabs, with the film still strained.", "shortest_distance_across_A": "The shortest distance between an atom of the substrate and one of the film.", "interface_dipole_eV": "How far joining raises the film's levels against the substrate's, from where a common vacuum level puts them."}, "search": ["the learned potential PET-MAD, with D3's dispersion, relaxed 32 placings of 4 pairs of endings, and has a work of separation of 3.02 J/m² for this one", "AlInN₂ ends, before relaxing and in one cell of its face, in In₂N₂, Al₂N₂ at 1.6 Å", "Fe₃Si ends, before relaxing and in one cell of its face, in Fe₂, FeSi at 1.4 Å, Fe₂ at 2.8 Å", "AlInN₂'s indices are on its ordered cell's axes, and its (100) is the (11-20) face of its parent wurtzite", "the potential has no spin, and was given Cr in place of Fe", "in the search, magnetic Fe₃Si kept its bulk's structure throughout"], "other_endings": ["in the same DFT with AlInN₂ ending in Al₂N₂, In₂N₂ at 1.6 Å, which ranks 0.30 J/m² behind: electron barrier 0.26 eV, hole barrier 2.26 eV, dipole −0.22 eV and work of separation 2.47 J/m², with a bare ionisation energy of 6.79 eV for AlInN₂ and Fe–N nearest across (its joined cell's furthest atom, of Fe, moved 0.51 Å)", "in the same DFT with AlInN₂ ending in Al₂N₂, In₂N₂ at 1.6 Å and Fe₃Si ending in FeSi, Fe₂ at 1.4 Å, FeSi at 2.8 Å, which ranks 0.40 J/m² behind: electron barrier 0.57 eV, hole barrier 1.94 eV, dipole −0.80 eV and work of separation 2.41 J/m², with a bare ionisation energy of 6.79 eV for AlInN₂, a bare work function of 4.05 eV for Fe₃Si and Fe–N nearest across (its joined cell's furthest atom, of Al, moved 0.20 Å)"], "bonding": "shortest distance across 1.95 Å (Fe–N, the film's atom first); contacts within 1.17 times their covalent radii and 0.7 Å of both atoms' shortest: Fe–N 6.5 per nm² at 1.95–1.96 Å, Fe–In 6.5 per nm² at 2.52–2.55 Å", "magnetism": ["bulk Fe₃Si is ferromagnetic, with 2.1 to 2.6 µB on Fe and 6.5 µB for each formula unit, which came lowest from 10 collinear starts in VASP's r²SCAN before it was relaxed, by 89 meV for each magnetic atom; longer and non-collinear orders weren't tried, and the real crystal's may differ", "in our DFT code's spheres, which differ from VASP's, its magnetic atoms nearest the interface have 2.4 to 2.9 µB on Fe, against 3.0 µB on Fe at the bare face; inside the slab they have 2.1 to 2.6 µB on Fe", "with spins started as in the bulk, the joined cell has 70.4 µB, and its parts 71.2"], "moments_of_the_structures_atoms_bohr_magnetons": [-0.0, 0.0, -0.0, -0.0, -0.0, -0.0, -0.0, -0.0, 0.0, 0.0, -0.0, -0.0, -0.0, -0.0, -0.0, -0.0, 0.0, 0.0, -0.0, -0.0, -0.0, -0.0, -0.0, -0.0, 0.0, 0.0, -0.0, -0.0, -0.0, -0.0, -0.0, -0.0, 0.0, 0.0, -0.0, -0.0, -0.0, -0.0, 0.0, 0.0, 0.0, 0.0, -0.0, -0.01, -0.0, -0.01, 0.08, 0.07, 2.97, -0.06, 2.17, 2.17, 2.61, -0.09, 2.15, 2.15, 2.64, -0.09, 2.14, 2.11, 2.66, -0.08, 2.18, 2.34, 2.73, -0.09, 2.42, 2.9, 2.97, -0.06, 2.17, 2.17, 2.61, -0.09, 2.15, 2.15, 2.65, -0.09, 2.14, 2.12, 2.64, -0.09, 2.16, 2.3, 2.61, -0.09, 2.52, 2.92], "structure": {"cell_A": [[5.368, 0.0, 0.0], [0.0, 5.762, 0.0], [0.0, 0.0, 46.08]], "symbols": "Al Al N N In In N N Al Al N N In In N N Al Al N N In In N N Al Al N N In In N N Al Al N N In In N N Al Al N N In In N N Fe Si Fe Fe Fe Si Fe Fe Fe Si Fe Fe Fe Si Fe Fe Fe Si Fe Fe Fe Si Fe Fe Fe Si Fe Fe Fe Si Fe Fe Fe Si Fe Fe Fe Si Fe Fe", "substrate_atoms": 48, "positions_from_the_learned_potential_A": [[2.76, 3.59, 6.95], [0.07, 2.18, 6.95], [4.51, 3.67, 6.64], [1.82, 2.1, 6.64], [5.34, 4.79, 8.23], [2.66, 0.98, 8.22], [2.15, 4.67, 8.35], [4.83, 1.09, 8.35], [2.7, 3.79, 9.98], [0.02, 1.97, 9.98], [4.59, 3.68, 9.93], [1.9, 2.08, 9.93], [0.0, 4.75, 11.6], [2.69, 1.01, 11.6], [2.19, 4.67, 11.6], [4.87, 1.09, 11.6], [2.7, 3.81, 13.24], [0.01, 1.96, 13.24], [4.57, 3.65, 13.24], [1.89, 2.11, 13.24], [0.0, 4.75, 14.88], [2.69, 1.01, 14.88], [2.19, 4.67, 14.88], [4.87, 1.09, 14.88], [2.7, 3.81, 16.53], [0.01, 1.96, 16.53], [4.57, 3.65, 16.53], [1.89, 2.11, 16.53], [0.0, 4.75, 18.17], [2.69, 1.01, 18.17], [2.19, 4.67, 18.17], [4.87, 1.09, 18.17], [2.7, 3.81, 19.82], [0.01, 1.96, 19.82], [4.57, 3.65, 19.82], [1.89, 2.11, 19.82], [0.02, 4.77, 21.41], [2.71, 0.98, 21.4], [2.19, 4.66, 21.5], [4.87, 1.1, 21.49], [2.71, 3.76, 23.13], [0.03, 2.0, 23.13], [4.59, 3.68, 23.05], [1.9, 2.08, 23.04], [5.31, 4.85, 24.63], [2.63, 0.91, 24.6], [2.3, 4.48, 24.9], [4.97, 1.25, 24.88], [5.26, 5.68, 39.44], [5.26, 2.8, 39.44], [3.92, 4.24, 38.03], [3.92, 1.36, 38.03], [5.26, 2.8, 36.61], [5.26, 5.68, 36.61], [3.92, 1.36, 35.2], [1.24, 1.36, 35.2], [5.26, 5.68, 33.79], [5.26, 2.8, 33.79], [1.24, 1.36, 32.37], [3.92, 1.36, 32.37], [5.26, 2.8, 30.96], [5.26, 5.68, 30.96], [3.92, 1.36, 29.54], [1.24, 1.36, 29.54], [5.26, 5.68, 28.13], [5.26, 2.8, 28.13], [1.24, 1.36, 26.71], [3.92, 1.36, 26.71], [2.58, 2.8, 39.44], [2.58, 5.68, 39.44], [1.24, 1.36, 38.03], [1.24, 4.24, 38.03], [2.58, 5.68, 36.61], [2.58, 2.8, 36.61], [1.24, 4.24, 35.2], [3.92, 4.24, 35.2], [2.58, 2.8, 33.79], [2.58, 5.68, 33.79], [3.92, 4.24, 32.37], [1.24, 4.24, 32.37], [2.58, 5.68, 30.96], [2.58, 2.8, 30.96], [1.24, 4.24, 29.54], [3.92, 4.24, 29.54], [2.58, 2.8, 28.13], [2.58, 5.68, 28.13], [3.92, 4.24, 26.71], [1.24, 4.24, 26.71]], "relaxed_positions_A": [[2.76, 3.59, 6.95], [0.07, 2.18, 6.95], [4.51, 3.67, 6.64], [1.82, 2.1, 6.64], [5.34, 4.79, 8.23], [2.66, 0.98, 8.22], [2.15, 4.67, 8.35], [4.83, 1.09, 8.35], [2.7, 3.79, 9.98], [0.02, 1.97, 9.98], [4.59, 3.68, 9.93], [1.9, 2.08, 9.93], [0.0, 4.75, 11.6], [2.69, 1.01, 11.6], [2.19, 4.67, 11.6], [4.87, 1.09, 11.6], [2.7, 3.81, 13.24], [0.01, 1.96, 13.24], [4.57, 3.65, 13.24], [1.89, 2.11, 13.24], [0.0, 4.75, 14.88], [2.69, 1.01, 14.88], [2.19, 4.67, 14.88], [4.87, 1.09, 14.88], [2.7, 3.81, 16.53], [0.01, 1.96, 16.53], [4.57, 3.65, 16.53], [1.89, 2.11, 16.53], [0.0, 4.75, 18.17], [2.69, 1.01, 18.17], [2.19, 4.67, 18.17], [4.87, 1.09, 18.17], [2.7, 3.81, 19.82], [0.01, 1.96, 19.82], [4.57, 3.65, 19.82], [1.89, 2.11, 19.82], [-0.0, 4.75, 21.47], [2.68, 1.0, 21.46], [2.17, 4.66, 21.45], [4.86, 1.09, 21.44], [2.67, 3.79, 23.09], [-0.01, 1.95, 23.08], [4.55, 3.65, 23.11], [1.87, 2.09, 23.1], [5.31, 4.73, 24.78], [2.6, 1.03, 24.79], [2.15, 4.64, 24.7], [4.8, 1.06, 24.65], [5.97, 5.64, 39.82], [5.97, 2.76, 39.82], [4.63, 4.2, 38.4], [4.63, 1.32, 38.4], [5.97, 2.76, 36.99], [5.97, 5.64, 36.99], [4.63, 1.32, 35.57], [1.94, 1.32, 35.57], [5.97, 5.64, 34.16], [5.97, 2.76, 34.16], [1.94, 1.32, 32.75], [4.63, 1.32, 32.75], [5.97, 2.76, 31.31], [5.97, 5.63, 31.35], [4.66, 1.28, 29.88], [1.9, 1.27, 29.87], [5.93, 5.58, 28.35], [5.95, 2.83, 28.51], [1.9, 1.49, 27.17], [4.8, 1.53, 26.54], [3.28, 2.76, 39.82], [3.28, 5.64, 39.82], [1.94, 1.32, 38.4], [1.94, 4.2, 38.4], [3.28, 5.64, 36.99], [3.28, 2.76, 36.99], [1.94, 4.2, 35.57], [4.63, 4.2, 35.57], [3.28, 2.76, 34.16], [3.28, 5.64, 34.16], [4.63, 4.2, 32.75], [1.94, 4.2, 32.75], [3.28, 5.65, 31.33], [3.29, 2.75, 31.31], [1.95, 4.23, 29.89], [4.62, 4.24, 29.88], [3.27, 2.72, 28.56], [3.27, 5.68, 28.37], [4.47, 4.04, 27.09], [1.95, 4.02, 26.55]], "largest_force_eV_per_A": 0.06}, "run_times": ["structure search with the learned potential PET-MAD and D3 (88 atoms): 153 s on 16 vCPUs (Intel Xeon).", "r²SCAN+rVV10 potentials and edges of a bulk crystal in our DFT code (8 atoms): 5 s on 16 vCPUs (AMD EPYC).", "HSE06 band edges of a bulk crystal in our DFT code (8 atoms): 9 s on 16 vCPUs (AMD EPYC).", "r²SCAN+rVV10 relaxation of a slab in our DFT code, 9 runs (40 to 88 atoms): 41 to 2,167 s each on 16 vCPUs (AMD EPYC, Intel Xeon).", "r²SCAN+rVV10 single point of a slab in our DFT code, 7 runs (40 to 88 atoms): 27 to 359 s each on 16 vCPUs (AMD EPYC, Intel Xeon)."]}